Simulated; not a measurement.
{"reaction": "RhH(CO)4 + HCl → RhCl(CO)4 + H2", "what": "Protolysis in the gas: the Cl of HCl takes the place of H on Rh, and that leaves with its H.", "about": "One reaction of two uncharged molecules in the gas. The first is a precursor for atomic layer or chemical vapour deposition, a fragment of one or the product of its earlier exchanges, and the other a co-reactant, etchant, by-product or radical that it may meet. Such reactions run where doses overlap, and are only analogues of those on a surface. The reaction was listed by rule, so the same pair may react faster in another way, and its molecules may never have been made. Each is taken as a monomer, though some, such as BH3 and many of Al's, dimerise. Formulas show which atoms are joined, and no multiple bonds.", "method": {"program": "PySCF 2.15.1, in Gaussian basis sets with density fitting. Elements beyond Kr have scalar-relativistic core potentials, and lighter ones no relativity.", "search": "The learned potential OrbMol-v2 searched each molecule's shapes, conformers and spins. It sought the path from random guesses with the bonds half made, and by drawing the free molecules together, and followed each saddle down on both sides. Isomers of one complex are taken to interconvert freely.", "structures": "The lowest few forms of each molecule and the lowest path's saddles were relaxed in ωB97X-D3(BJ), in def2-TZVP with def2-SVP on C and H. So were that path's intermediates, and the reactants' complex and the deepest one where the potential binds them by over 34 kJ/mol, in one whole spin. That functional also gave the harmonic vibrations (by finite differences), the dipoles, the Mayer bond orders and the Hirshfeld charges, whose free atoms are spherical, spin-restricted Hartree–Fock ones.", "energies": "Single points on those structures in def2-TZVPD, with no counterpoise correction. ωB97M-V is the main method, and each molecule has the spin that is lowest in it. Open shells are unrestricted, and so is a singlet saddle, pair's complex or molecule with a partly filled d shell, where ωB97X-D3(BJ) finds that lower. Those states were tested for stability only in that functional, from which the others start. The d⁰ molecules of Cr, Ru and Os were tested too, unless a doubt says otherwise, but are taken as open shells only where all four functionals prefer that by 8 kJ/mol or more, since exact exchange favours it. Other singlet molecules are restricted and untested. r²SCAN has no exact exchange, and usually puts barriers too low. Spin–orbit coupling is left out, but for the levels of free O, OH and halogen atoms, which are from separate first-order PBE0 runs in our DFT code.", "CCSD(T)": "On restricted Hartree–Fock orbitals with a frozen core, in def2-TZVPP, plus MP2's change on going to def2-QZVPP. It isn't extrapolated to a complete basis. Transition metals' outer s and p shells, and the d shells of Ga to Br and In to I, are correlated in these valence bases with no counterpoise correction, which overbinds their saddles and complexes (by up to 26 kJ/mol, or 39%, in a few tests in MP2).", "thermal_terms": "Ideal gases at 1 bar, of rigid rotors with unscaled harmonic vibrations, each in one conformer. The entropy of modes under about 100 cm⁻¹ is damped by Grimme's formula. All the methods share these terms."}, "known_errors": ["Against measurements on small molecules, ωB97M-V missed three of our five marks. Its reaction enthalpies are off by 7 kJ/mol on average (8%) in 27 cases with no transition metal, which passed, and by 20 (24%) in 14 with one, which missed. Its 16 rates of abstraction are off threefold on average, which passed. Its 12 other rates are off twentyfold, and their changes between like cases by 106%, which missed. The worst are its only two of transition metals: Ti(NMe2)4 with NH3 is ten million times too slow, for no known reason, and Fe(CO)4 with H2, which changes spin, 20,000 times too fast. Its 20 activation energies are off by 7 kJ/mol (42%), which missed. In that order CCSD(T), which lacks that Ti case, is off by 6%, 16%, elevenfold, eightfold and 21%. Four more cases have no calculated rate. Nearly all the rates are of silanes and germanes, and none is of Mo, W, Ru, Rh or Ir, nor of an exchange between centres, a silylation, an addition to an oxo or a transfer of O.", "In 47 random cases with a rate, most of them small, a separate search from other random starts gave one over ten times higher in 1 (2%), by 300,000 times, and over ten times lower in 2.", "DFT refines only the potential's lowest saddle for a stage, unless that fails. "], "molecules": {"RhH(CO)4": {"spin": "singlet", "reacting_bonds": ["Rh–H 1.58 Å, order 0.78"], "charges_e": ["Rh +0.16"], "dipole_D": 0.74, "symmetry_number": 3}, "HCl": {"spin": "singlet", "reacting_bonds": ["H–Cl 1.28 Å, order 0.99"], "dipole_D": 1.26, "symmetry_number": 1}, "RhCl(CO)4": {"spin": "singlet", "reacting_bonds": ["Rh–Cl 2.36 Å, order 0.90"], "charges_e": ["Rh +0.23"], "dipole_D": 4.04, "symmetry_number": 3}, "H2": {"spin": "singlet", "reacting_bonds": ["H–H 0.76 Å, order 1.00"], "dipole_D": 0.0, "symmetry_number": 2}}, "reaction_enthalpy_at_298_K_kJ_mol": {"ωB97M-V": 6.1, "PW6B95-D3(BJ)": 1.6, "PBE0-D3(BJ)": 12.6, "r²SCAN-D4": 8.1, "CCSD(T)": 10.7, "range": "11.0 kJ/mol, of values near zero", "signs": "too near zero to tell"}, "of_which_zero_point_kJ_mol": -9.6, "reaction_entropy_at_298_K_J_mol_K": -20.4, "ωB97M-V_reaction_free_energy_at_1_bar_kJ_mol": {"100 °C": 13.9, "200 °C": 15.9, "300 °C": 17.7, "400 °C": 19.4}, "paths": [{"whole_spin": "singlet", "tries": 216, "path": "The lowest found, which DFT didn't confirm whole, so it has no rate. A lower one may exist.", "another_search": "Those tries were in two searches, of which the other found no path.", "stages": [{"no_saddle_in_DFT": "The potential has one between the reactants' complex and the products' complex. DFT converged one from it, but its descents didn't reach those minima.", "electronic_energy_of_the_potentials_saddle_over_the_free_reactants_kJ_mol": {"ωB97M-V": 138.9, "PW6B95-D3(BJ)": 134.3, "PBE0-D3(BJ)": 139.0, "r²SCAN-D4": 141.9, "range": "7.6 kJ/mol, 5% of their mean size", "signs": "agree"}}]}], "run_times": ["search over shapes, conformers and spins, with the learned potential OrbMol-v2, 4 runs (2 to 10 atoms): 10 to 57 s each on 4 vCPUs (AMD EPYC, Intel Xeon).", "ωB97X-D3(BJ) relaxations and vibrations, and single points in four functionals, in PySCF, 2 runs (10 atoms): 770 to 1,029 s each on 8 vCPUs (AMD EPYC).", "ωB97X-D3(BJ) relaxations and vibrations, and single points in four functionals, in PySCF, 2 runs (2 atoms): 8 s each on 4 vCPUs (AMD EPYC).", "search for a reaction's path, with the learned potential OrbMol-v2, 2 runs (12 atoms): 562 to 656 s each on 16 vCPUs (AMD EPYC).", "ωB97X-D3(BJ) saddle search and vibrations, and single points in four functionals, in PySCF (12 atoms): 3,651 s on 8 vCPUs (AMD EPYC).", "CCSD(T) in a triple-zeta basis, and MP2 in that and a quadruple-zeta one, in PySCF (10 atoms): 1,965 s on 16 vCPUs (AMD EPYC).", "CCSD(T) in a triple-zeta basis, and MP2 in that and a quadruple-zeta one, in PySCF, 2 runs (2 atoms): 4 s each on 4 vCPUs (AMD EPYC).", "CCSD(T) in a triple-zeta basis, and MP2 in that and a quadruple-zeta one, in PySCF (10 atoms): 4,233 s on 32 vCPUs (Intel Xeon)."]}